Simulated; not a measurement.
{"property": "segregation of a dopant, solute or vacancy to a planar fault", "host": "Cu", "host_structure": "fcc", "fault": "top of the slip by 1/6[1 1 -2] on (1 1 1)", "guest": "Mg on a site of Cu", "series": ["Guests on sites of Cu at the top of the slip by 1/6[1 1 -2] on (1 1 1) in fcc Cu"], "definition": "A segregation energy is that of the cell with the guest at a site, less that with it at the reference, 11.4 Å from the fault's middle. A negative one means that the fault binds the guest. The crystal has slipped by 0.53 of the vector, where its energy is highest, so a negative one lowers the barrier to slip.", "method": "r²SCAN, with plane waves and PAW, in a fixed periodic cell of 132 sites, in which the faults lie 23 Å apart and the guest 8.8 Å from its images. The learned potential PET-MAD, which knows no charge, relaxed 15 starts, with the guest or its neighbours pushed off each site. r²SCAN relaxed every atom, from each ideal site, keeping each start's symmetry, with each atomic plane's centre held sideways. The plane waves faded out smoothly about a cutoff of 450 eV, with Gaussian smearing of 0.2 eV, and energies are taken to zero width. It was relaxed on 4×4×1 k-points, and its energy is on 7×7×2. The DFT code's search for lower electronic states ran on each final structure, on the coarser mesh, and included magnetic ones. PBEsol and RPBE repeated the main sites as single points on r²SCAN's structures, at 360 and 360 eV. The structures were scaled by 0.997 for PBEsol and 1.027 for RPBE, which brings the pure host to that functional's own volume. There is no spin–orbit coupling, and no vibration or temperature. Neighbours are listed out to 3.08 Å, or to 1.22 times the nearest one's distance if that is more.", "known_errors": "These segregation energies haven't been checked against measurements. Wider or longer cells, or denser k-meshes, moved the energies of ten substitutional solutes in nonmagnetic elemental metals by 0.005 eV (5%) on average, and at most by 0.02. Larger cells weren't tried in compounds. A search with three times the starts and no symmetry changed one of 13 cases drawn at random, none of them an interstitial, by over 0.01 eV. That was Ni in TiN, by 0.06, which can leave its site in several directions. A metal's expansion is an estimate, corrected by the finer mesh's stress and a guessed stiffness, and can differ by 0.05 Å from its relaxed structure's.", "segregation_energy_on_the_site_nearest_the_fault's_middle_eV": {"r2SCAN": -0.075, "PBEsol": -0.079, "RPBE": -0.064}, "agreement": "The methods agree on the sign. They span 0.015, or 21% of their mean size.", "sites": [{"height_ang": -1.06, "segregation_energy_eV": {"r2SCAN": -0.075, "PBEsol": -0.079, "RPBE": -0.064}, "r2SCAN": {"without_the_guest": {"neighbours_ang": "2 Cu at 2.471, 9 Cu at 2.529, 1 Cu at 3.018, 1 Cu at 3.081", "bader_charge_e": 0.0}, "neighbours_ang": "2 Cu at 2.532, 2 Cu at 2.566, 4 Cu at 2.588, 3 Cu at 2.609, 1 Cu at 2.973, 1 Cu at 3.039", "move_off_the_site_ang": 0.04, "bader_charge_e": 1.59, "segregation_on_the_coarser_mesh_eV": -0.073}}, {"height_ang": -3.13, "segregation_energy_eV": {"r2SCAN": -0.012, "PBEsol": -0.013, "RPBE": -0.01}, "r2SCAN": {"without_the_guest": {"neighbours_ang": "12 Cu at 2.529", "bader_charge_e": 0.0}, "neighbours_ang": "6 Cu at 2.575, 5 Cu at 2.590, 1 Cu at 2.594", "move_off_the_site_ang": 0.01, "bader_charge_e": 1.59, "segregation_on_the_coarser_mesh_eV": -0.017}}, {"height_ang": -5.19, "segregation_energy_eV": {"r2SCAN": 0.001}, "r2SCAN": {"without_the_guest": {"neighbours_ang": "12 Cu at 2.528", "bader_charge_e": 0.0}, "neighbours_ang": "6 Cu at 2.575, 6 Cu at 2.589", "move_off_the_site_ang": 0.0, "bader_charge_e": 1.59, "segregation_on_the_coarser_mesh_eV": 0.0}}, {"height_ang": -9.32, "segregation_energy_eV": {"r2SCAN": 0.0}, "r2SCAN": {"without_the_guest": {"neighbours_ang": "12 Cu at 2.528", "bader_charge_e": 0.0}, "neighbours_ang": "6 Cu at 2.575, 6 Cu at 2.589", "move_off_the_site_ang": 0.0, "bader_charge_e": 1.59, "segregation_on_the_coarser_mesh_eV": 0.001}}, {"height_ang": -11.39, "role": "the reference", "stands_at_eV": 0.0, "r2SCAN": {"without_the_guest": {"neighbours_ang": "12 Cu at 2.528", "bader_charge_e": 0.0}, "neighbours_ang": "6 Cu at 2.574, 6 Cu at 2.589", "move_off_the_site_ang": 0.0, "bader_charge_e": 1.59}}], "change_in_the_fault's_energy_for_each_percent_of_those_sites_mJ_per_m2": {"about": "It's an estimate for dilute guests spread at random, with no segregation. One part sums the energies on the 6 atomic planes of Cu nearest the fault, and is uncertain by about 0.9, from the reference alone. The other is from the fault's own stress, as each per cent changes the lattice by +0.157%, taken as alike along all axes.", "r2SCAN": -3.7, "its_parts": {"from_the_sites": -5.0, "from_the_lattice": 1.3}}, "relaxation_volume_at_the_reference_from_the_cell's_pressure_r2SCAN_ang3": 5.4, "clean_fault_r2SCAN": {"energy_mJ_per_m2": 187, "expansion_along_the_normal_ang": 0.06, "volume_for_each_site_ang3": 11.46}, "perfect_crystal_r2SCAN": {"space_group": "Fm-3m (225)", "unstrained_cell_to_which_the_indices_refer": {"a_ang": 3.576, "b_ang": 3.576, "c_ang": 3.576, "alpha": 90.0, "beta": 90.0, "gamma": 90.0}, "bulk_modulus_at_fixed_shape_and_sites_GPa": 162}, "structures_r2SCAN": {"about": "The atoms are those nearest the guest, in Å from it, with z along the fault's normal.", "cell_ang": [[7.585, -4.379, 0.0], [0.0, 8.759, 0.0], [-0.594, -0.343, 22.775]], "at_a_height_of_-1.06_ang": ["Mg 0.000 0.000 0.000", "Cu -0.610 1.155 2.169", "Cu 0.695 -1.106 2.169", "Cu 1.293 -2.216 -0.022", "Cu -1.273 2.228 -0.022", "Cu -1.300 -2.235 -0.048", "Cu -2.585 -0.008 -0.048", "Cu 1.297 2.241 -0.049", "Cu 2.589 0.002 -0.049", "Cu -1.285 -0.742 -2.146", "Cu 0.004 1.488 -2.144", "Cu 1.290 -0.741 -2.144", "Cu -1.842 -1.063 2.078", "Cu 1.921 1.109 2.078", "Cu 0.006 -2.900 -2.100", "Cu -2.509 1.455 -2.100", "Cu 2.517 1.453 -2.110", "Cu -0.586 -3.258 2.088", "Cu -3.115 1.122 2.088", "Cu 3.199 -1.073 2.089", "Cu 0.671 3.307 2.089", "Cu -0.593 -0.342 4.179", "Cu -1.865 3.323 2.102", "Cu 1.945 -3.276 2.102", "Cu 0.006 -4.373 -0.038", "Cu -3.784 2.192 -0.038", "Cu 3.792 2.189 -0.047", "Cu -1.256 3.663 -2.110", "Cu 2.544 -2.919 -2.110", "Cu 3.808 -0.738 -2.118"], "at_the_reference": ["Mg 0.000 0.000 0.000", "Cu 1.287 2.230 0.000", "Cu 2.574 0.000 0.000", "Cu -1.287 -2.230 0.000", "Cu -2.574 0.000 0.000", "Cu 1.287 -2.230 0.000", "Cu -1.287 2.230 0.000", "Cu -1.291 -0.745 -2.117", "Cu -1.290 0.745 2.117", "Cu 0.000 1.490 -2.117", "Cu 0.000 -1.490 2.117", "Cu 1.290 -0.745 -2.117", "Cu 1.291 0.745 2.117", "Cu -2.514 -1.452 2.066", "Cu 2.514 1.452 -2.066", "Cu 2.514 -1.452 2.066", "Cu 0.000 -2.903 -2.066", "Cu 0.000 2.903 2.066", "Cu -2.514 1.452 -2.066", "Cu 3.793 2.190 0.000", "Cu 0.000 4.379 0.000", "Cu 3.793 -2.190 0.000", "Cu 3.803 -0.739 -2.075", "Cu -2.542 2.924 2.075", "Cu -1.262 3.663 -2.075", "Cu -1.262 -3.663 2.075", "Cu 1.262 3.663 -2.075", "Cu 1.262 -3.663 2.075", "Cu 2.542 -2.924 -2.075", "Cu -3.803 0.739 2.075"]}, "run_times": ["r²SCAN relaxation of the perfect crystal, in the DFT code (1 atoms): 12 s on 8 vCPUs (AMD EPYC).", "r²SCAN single points of the perfect crystal, in the DFT code (11 atoms): 170 s on 8 vCPUs (AMD EPYC).", "r²SCAN relaxations and single points along a slip, in the DFT code, 2 runs (11 atoms): 108 to 1,056 s each on 16 vCPUs (AMD EPYC).", "a search of a guest's sites and forms on the learned potential PET-MAD (132 atoms): 39 s on 16 vCPUs (Intel Xeon).", "r²SCAN runs of the wide cell without a guest, in the DFT code, 2 runs (132 atoms): 85 to 477 s each on 16 vCPUs (AMD EPYC).", "r²SCAN relaxation and single point of a guest at one site, in the DFT code, 5 runs (132 atoms): 792 to 1,225 s each on 16 vCPUs (AMD EPYC).", "PBEsol search for the perfect crystal's volume, in the DFT code (1 atoms): 4 s on 8 vCPUs (AMD EPYC).", "PBEsol single points on r²SCAN's structures, in the DFT code, 3 runs (132 atoms): 313 to 456 s each on 16 vCPUs (AMD EPYC).", "RPBE search for the perfect crystal's volume, in the DFT code (1 atoms): 6 s on 8 vCPUs (AMD EPYC).", "RPBE single points on r²SCAN's structures, in the DFT code, 3 runs (132 atoms): 310 to 483 s each on 16 vCPUs (AMD EPYC)."]}